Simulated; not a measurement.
{"material": "Pnnm CuSe₂(101) on Fm-3m KCl(100)", "family": "metals on semiconductors and insulators", "design": {"substrate": "KCl", "film": "CuSe2", "fit": 1}, "method": "One abrupt interface between two stoichiometric slabs in vacuum, at 0 K, with the film strained to the substrate. Each crystal was relaxed beforehand in r²SCAN+rVV10 in VASP. The learned potential PET-MAD ranked its faces and endings, and with D3 chose the arrangement, and but for a ferromagnet set the film's thinning and inner displacements and each slab's far face, which DFT holds as they are. r²SCAN+rVV10 in our DFT code (PAW, 480 eV, dipole correction) relaxed up to 6 Å on each side of the interface, and the same atoms of each slab alone, for up to three pairs of endings. The values are those of the pair with the highest work of separation less what its two cuts cost in the potential. Band edges are those of the unstrained bulk crystals in HSE06, plus any spin–orbit shift from r²SCAN in VASP, lined up by the atoms' potentials in each slab's middle, and followed to the interface along any field there.", "check_against_measurements": {"summary": "The barriers were compared with published measurements on 249 pairs, whatever face was measured and with a pair's two barriers related by its measured gap, and were 0.45 eV off for electrons and 0.53 for holes (root mean square), with the largest misses on wide gaps. Their differences between two substrates under one metal beat predicting none, though for electrons only narrowly without the gaps of over 5 eV, but those between two metals on one substrate didn't: they were 0.44 eV off against 0.38, though 70% of those measured at 0.2 eV or more had the right sign. The works were compared with those of 62 pairs, mostly from liquid drops on ceramics or glass and then raised by 28% (the median by which the solid metals' calculated surface energies exceed their liquids' measured surface tensions), and were 0.76 J/m² too high on average, most of all on nitrides, SiC and diamond, and their differences were worse than predicting none (1.04 against 0.54 J/m²). The dipole is unchecked. Where two metals' barriers were calculated to differ by 0.65 eV or more, the measured difference was typically a third of that, so a ranking of metals is the calculation's, and may not hold in real contacts. The 25 electron barriers that were calculated at 0.6 eV or less, with 1.5 eV or more for holes, were 0.5 eV too low on average. About a fifth of the library was added after this comparison: most of its magnets, ordered alloys and semimetals, every crystal of over 24 atoms, and those with Pr, Nd or a noble gas. Eleven electron barriers with those metals, seven of them Cr's, were then 0.77 eV off, or 0.43 without Cr on BN, which was 2.2 eV too low. Three more were stopped unfinished.", "properties": {"electron barrier": {"bar": "missed, with an error in a change of substrate of 0.63 eV, against a bar of 0.40 and 1.31 for predicting no change", "least_change_taken_as_resolved": "0.65 eV"}, "hole barrier": {"bar": "missed, with an error in a change of substrate of 0.80 eV, against a bar of 0.40 and 1.71 for predicting no change", "least_change_taken_as_resolved": "0.8 eV"}}, "failed": {"a barrier's change between two metals on one substrate": "an error of 0.44 eV, against a bar of 0.40 and 0.38 for predicting no change", "work of separation": "an error in a change of 1.04 J/m², against a bar of 0.45 and 0.54 for predicting no change"}}, "known_limit": "Against measurements of liquid metals on crystals with a gap, this method's works of separation did worse than predicting no change. They are those of ideal, clean faces, and can be many times the measured ones, above all on diamond, SiC and nitrides. Our DFT code often warns that a k-mesh, which is shifted off Γ, lacks the crystal's symmetry. For 107 bulk crystals with that warning, the HSE06 gaps were within 0.1 eV of VASP's. Its effect on the slabs is untested.", "warnings": ["Nothing tests whether the two crystals would react, or whether this interface could be grown. Other faces, endings or oxygen contents can give very different values."], "substrate": {"formula": "KCl", "space_group": "Fm-3m", "lattice_lengths_A": [6.24, 6.24, 6.24], "face": "(100)", "cells_in_the_ending": 1, "outer_planes_before_relaxing": "KCl, KCl at 3.1 Å", "hse06_gap_eV": 6.59, "spin_orbit_coupling_included": false, "bare_ionisation_energy_eV": 7.09, "bare_electron_affinity_eV": 0.5}, "film": {"formula": "CuSe2", "space_group": "Pnnm", "lattice_lengths_A": [5.006, 6.195, 3.737], "face": "(101)", "cells_in_the_ending": 1, "outer_planes_before_relaxing": "Se₂, Cu₂ at 0.6 Å, Se₂ at 1.1 Å, Se₂ at 3.0 Å", "bare_work_function_eV": 5.22}, "fit": "1 cell of CuSe₂(101) on 2 of KCl(100), with [10-1] along [001], in 38.9 Å² and 48 atoms; the film is strained by +0.7% and −0.1% in the plane and −0.2% along its normal", "values": {"electron_barrier_eV": 4.23, "hole_barrier_eV": 2.36, "work_of_separation_J_per_m2": 0.26, "shortest_distance_across_A": 3.32, "interface_dipole_eV": 0.49}, "standard_errors": {}, "definitions": {"electron_barrier_eV": "The substrate's conduction edge less the Fermi level.", "hole_barrier_eV": "The Fermi level less the substrate's valence edge.", "work_of_separation_J_per_m2": "The energy to part the interface into two relaxed slabs, with the film still strained.", "shortest_distance_across_A": "The shortest distance between an atom of the substrate and one of the film.", "interface_dipole_eV": "How far joining raises the film's levels against the substrate's, from where a common vacuum level puts them."}, "search": ["the learned potential PET-MAD, with D3's dispersion, relaxed 32 placings, and has a work of separation of 0.30 J/m² for this one", "KCl ends, before relaxing and in one cell of its face, in KCl, KCl at 3.1 Å", "CuSe₂ ends, before relaxing and in one cell of its face, in Se₂, Cu₂ at 0.6 Å, Se₂ at 1.1 Å, Se₂ at 3.0 Å"], "other_endings": [], "bonding": "shortest distance across 3.32 Å (Se–K, the film's atom first); contacts within 1.17 times their covalent radii and 0.7 Å of both atoms' shortest: Se–K 5.1 per nm² at 3.32–3.33 Å", "structure": {"cell_A": [[4.413, 4.413, 0.0], [-4.413, 4.413, 0.0], [0.0, 0.0, 43.2]], "symbols": "K Cl K Cl K Cl K Cl K Cl K Cl K Cl K Cl K Cl K Cl K Cl K Cl Se Se Cu Cu Se Se Se Se Cu Cu Se Se Se Se Cu Cu Se Se Se Se Cu Cu Se Se", "substrate_atoms": 24, "positions_from_the_learned_potential_A": [[2.21, 2.21, 7.19], [4.41, 4.41, 7.16], [-4.41, 4.42, 10.28], [2.21, 2.21, 10.28], [2.21, 2.21, 13.4], [0.0, 0.0, 13.4], [0.0, 0.0, 16.52], [2.21, 2.21, 16.52], [-2.21, 6.61, 19.69], [4.41, 4.42, 19.62], [4.4, 4.42, 22.74], [2.2, 2.21, 22.79], [-2.21, 2.21, 7.19], [-0.0, 4.41, 7.16], [0.01, 4.42, 10.28], [-2.2, 2.21, 10.28], [2.21, 6.62, 13.4], [-0.0, 4.41, 13.4], [0.0, 4.41, 16.52], [2.21, 6.62, 16.52], [2.2, 6.62, 19.69], [-0.0, 4.41, 19.61], [0.0, 4.4, 22.72], [2.21, 6.61, 22.78], [3.37, 4.34, 36.04], [0.01, 3.29, 36.04], [-2.05, 2.1, 35.27], [2.18, 2.29, 35.27], [-3.31, 4.38, 35.04], [0.05, 5.43, 35.04], [1.82, 2.8, 32.91], [-1.54, 1.73, 32.91], [0.64, 5.04, 32.52], [-3.7, 4.98, 32.52], [-0.48, 7.23, 31.9], [-1.52, 3.85, 31.9], [0.29, 1.24, 30.03], [1.31, 4.63, 30.03], [-0.84, 3.43, 29.41], [-0.91, 7.91, 29.41], [-2.02, 5.68, 29.01], [1.34, 6.73, 29.01], [3.11, 4.11, 26.9], [-0.23, 3.04, 26.9], [1.87, 6.38, 26.62], [-2.38, 6.21, 26.62], [-3.56, 4.14, 25.92], [-0.2, 5.2, 25.92]], "relaxed_positions_A": [[2.21, 2.21, 7.19], [4.41, 4.41, 7.16], [-4.41, 4.42, 10.28], [2.21, 2.21, 10.28], [2.21, 2.21, 13.4], [0.0, 0.0, 13.4], [0.0, 0.0, 16.52], [2.21, 2.21, 16.52], [-2.21, 6.61, 19.67], [4.41, 4.41, 19.63], [4.38, 4.4, 22.72], [2.19, 2.19, 22.84], [-2.21, 2.21, 7.19], [-0.0, 4.41, 7.16], [0.01, 4.42, 10.28], [-2.2, 2.21, 10.28], [2.21, 6.62, 13.4], [0.0, 4.41, 13.4], [0.0, 4.41, 16.52], [2.21, 6.62, 16.52], [2.2, 6.61, 19.67], [-0.0, 4.4, 19.63], [-0.01, 4.37, 22.71], [2.2, 6.6, 22.83], [3.4, 4.39, 36.01], [0.04, 3.33, 36.01], [-2.01, 2.14, 35.25], [2.22, 2.33, 35.25], [-3.28, 4.42, 35.02], [0.08, 5.48, 35.02], [1.85, 2.84, 32.89], [-1.5, 1.77, 32.89], [0.67, 5.08, 32.49], [-3.67, 5.02, 32.5], [-0.45, 7.27, 31.87], [-1.48, 3.89, 31.88], [0.32, 1.24, 30.01], [1.31, 4.66, 30.01], [-0.81, 3.45, 29.38], [-0.89, 7.94, 29.38], [-2.01, 5.71, 28.97], [1.37, 6.75, 28.98], [3.11, 4.11, 26.89], [-0.24, 3.04, 26.89], [1.87, 6.35, 26.58], [-2.41, 6.22, 26.58], [-3.56, 4.13, 25.91], [-0.22, 5.2, 25.92]], "largest_force_eV_per_A": 0.009}, "run_times": ["structure search with the learned potential PET-MAD and D3 (48 atoms): 83 s on 16 vCPUs (AMD EPYC).", "r²SCAN+rVV10 potentials and edges of a bulk crystal in our DFT code (2 atoms): 8 s on 16 vCPUs (AMD EPYC).", "HSE06 band edges of a bulk crystal in our DFT code (2 atoms): 7 s on 16 vCPUs (AMD EPYC).", "r²SCAN+rVV10 relaxation of a slab in our DFT code, 3 runs (24 to 48 atoms): 15 to 173 s each on 16 vCPUs (AMD EPYC, Intel Xeon).", "r²SCAN+rVV10 single point of a slab in our DFT code, 3 runs (24 to 48 atoms): 44 to 200 s each on 16 vCPUs (AMD EPYC, Intel Xeon)."]}